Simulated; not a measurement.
{"series": "O replaced by S (12 for each (1×1) cell), on bare (111) faces of the class: oxide", "what_changes": "the material, and with it the slab's cell and thickness", "about": "These values are gathered from the members' own records, and the series may have further members that aren't given here. A pair of members is compared in the methods that have both. The methods disagree on it if two put it in opposite orders, each by more than any stated margin, and it's otherwise too close to tell if one is within that margin. Signs are counted likewise. A percentage is null where the mean size is within the margin. Agreement between methods doesn't show that they're right.", "quantities": [{"quantity": "the mean energy of O(surface) + H₂S(g) → S(surface) + H₂O(g), in eV", "methods_and_checks": ["r²SCAN+rVV10, on the lowest structures that a search on learned potentials and DFT's relaxations found. A mean or a change counts from the starting surface. RPBE, rev-vdW-DF2 and HSE06 are single points on the r²SCAN+rVV10 structures and lattice, and of those only rev-vdW-DF2 has dispersion. The cell keeps the untreated lattice, so a modified layer can be strained. Energies have no zero-point, thermal or spin–orbit terms, and none is a barrier. These values haven't been checked against measurements."], "members": [{"member": "bare bixbyite In₂O₃(111), at 6.8 per nm²", "note": "The added atoms lie on the surface, and break none of its back bonds.", "r²SCAN+rVV10": -0.82, "RPBE": -0.69, "rev-vdW-DF2": -0.81, "HSE06": -0.92}, {"member": "bare bixbyite Y₂O₃(111), at 6.2 per nm²", "note": "Back bonds broken in the cell, besides those of the atoms that were exchanged: 1. Added atoms that lie beneath a neighbour: 3. Atoms other than H, N, O, S and halogens that lie over 1.2 Å from the starting places that they best match: 3 Y (up to 1.5 Å).", "r²SCAN+rVV10": 0.08, "RPBE": 0.16, "rev-vdW-DF2": 0.17, "HSE06": 0.02}], "agreement": {"margin": 0.03, "all methods": {"on_each_member's_sign": {"agree": 1, "disagree": 0, "too_close_to_tell": 1}, "on_each_pair's_order": {"agree": 1, "disagree": 0}}, "RPBE against r²SCAN+rVV10": {"on_each_member's_sign": {"agree": 2, "disagree": 0}, "on_each_pair's_order": {"agree": 1, "disagree": 0}, "mean_difference": 0.105, "mean_absolute_difference_as_percent_of_the_mean_size": 23.3, "mean_absolute_difference_in_changes_between_members_as_percent_of_their_mean_size": 5.6}, "rev-vdW-DF2 against r²SCAN+rVV10": {"on_each_member's_sign": {"agree": 2, "disagree": 0}, "on_each_pair's_order": {"agree": 1, "disagree": 0}, "mean_difference": 0.05, "mean_absolute_difference_as_percent_of_the_mean_size": 11.1, "mean_absolute_difference_in_changes_between_members_as_percent_of_their_mean_size": 8.9}, "HSE06 against r²SCAN+rVV10": {"on_each_member's_sign": {"agree": 1, "disagree": 0, "too_close_to_tell": 1}, "on_each_pair's_order": {"agree": 1, "disagree": 0}, "mean_difference": -0.08, "mean_absolute_difference_as_percent_of_the_mean_size": 17.8, "mean_absolute_difference_in_changes_between_members_as_percent_of_their_mean_size": 4.4}}}, {"quantity": "the rise of the vacuum level over the slab's inside, in eV", "methods_and_checks": [{"for": ["bare bixbyite In₂O₃(111), at 6.8 per nm²"], "about": "r²SCAN+rVV10, on the lowest structures that a search on learned potentials and DFT's relaxations found. A mean or a change counts from the starting surface. RPBE, rev-vdW-DF2 and HSE06 are single points on the r²SCAN+rVV10 structures and lattice, and of those only rev-vdW-DF2 has dispersion. The cell keeps the untreated lattice, so a modified layer can be strained. Energies have no zero-point, thermal or spin–orbit terms, and none is a barrier. These values haven't been checked against measurements."}, {"for": ["bare bixbyite Y₂O₃(111), at 6.2 per nm²"], "about": "r²SCAN+rVV10, on the lowest structures that a search on learned potentials and DFT's relaxations found. A mean or a change counts from the starting surface. RPBE, rev-vdW-DF2 and HSE06 are single points on the r²SCAN+rVV10 structures and lattice, and of those only rev-vdW-DF2 has dispersion. The cell keeps the untreated lattice, so a modified layer can be strained. Energies have no zero-point, thermal or spin–orbit terms, and none is a barrier. These values haven't been checked against measurements. A rebuilt layer's shift of levels depends on the structure that its search ended in, which all the methods share. In 76 such layers a second search moved it by a mean 22% (0.24 eV) in r²SCAN+rVV10, and by up to 2 eV, with a change of sign. It moved 78 plain overlayers' shifts by a mean 4%, and seven of those by 0.05 to 0.5 eV."}], "members": [{"member": "bare bixbyite In₂O₃(111), at 6.8 per nm²", "r²SCAN+rVV10": 1.1, "RPBE": 1.05, "rev-vdW-DF2": 0.88, "HSE06": 1.15}, {"member": "bare bixbyite Y₂O₃(111), at 6.2 per nm²", "r²SCAN+rVV10": 2.08, "RPBE": 2.01, "rev-vdW-DF2": 1.91, "HSE06": 2.13}], "agreement": {"margin": 0.03, "all methods": {"on_each_member's_sign": {"agree": 2, "disagree": 0}, "on_each_pair's_order": {"agree": 1, "disagree": 0}}, "RPBE against r²SCAN+rVV10": {"on_each_member's_sign": {"agree": 2, "disagree": 0}, "on_each_pair's_order": {"agree": 1, "disagree": 0}, "mean_difference": -0.06, "mean_absolute_difference_as_percent_of_the_mean_size": 3.8, "mean_absolute_difference_in_changes_between_members_as_percent_of_their_mean_size": 2.0}, "rev-vdW-DF2 against r²SCAN+rVV10": {"on_each_member's_sign": {"agree": 2, "disagree": 0}, "on_each_pair's_order": {"agree": 1, "disagree": 0}, "mean_difference": -0.195, "mean_absolute_difference_as_percent_of_the_mean_size": 12.3, "mean_absolute_difference_in_changes_between_members_as_percent_of_their_mean_size": 5.1}, "HSE06 against r²SCAN+rVV10": {"on_each_member's_sign": {"agree": 2, "disagree": 0}, "on_each_pair's_order": {"agree": 1, "disagree": 0}, "mean_difference": 0.05, "mean_absolute_difference_as_percent_of_the_mean_size": 3.1, "mean_absolute_difference_in_changes_between_members_as_percent_of_their_mean_size": 0.0}}}]}